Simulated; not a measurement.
{"capacitor": "A film of wurtzite Al₀.₆₇Sc₀.₃₃N (0001), 8 cation planes thick, at the polar bulk's lattice, between Ti-ended TiB₂(0001) electrodes", "model": "It's a periodic stack at 0 K, which starts as one domain with abrupt, coherent interfaces, though the search may move their outermost anions. One slab of the electrode joins the film's top to the next image's bottom, which shorts the capacitor. The cell's area is 27.6 Å², each plane has 3 of the film's cations, and the electrodes are strained onto it. The alloy is one ordered arrangement, with the same composition in every layer, and its rarer cations in zigzag chains of neighbours across the film, so its gap can differ from a random alloy's. Unless a change is named, the film starts stoichiometric, in whole bilayers. Polarisation is counted from the flat, layered form's, so it points to the metal-polar face.", "method": "Plane-wave PAW DFT in VASP 6.6.1 at 520 eV, with 6 irreducible k-points, Gaussian smearing of 0.15 eV and no spin. For each face the learned potential PET-MAD proposed structures, from a basin-hopping search of the registry and the outermost atoms' places, at one orientation of the electrode. Where it found several low ones, they were ranked by three DFT steps each, in a film of 6 cation planes whose middle was held as in the bulk. The whole stack's atoms and its third cell vector were then relaxed in r²SCAN+rVV10, with PET-MAD proposing the steps. Every other method is a single point on that structure. A barrier is the distance from the Fermi level to the film's band edge, extrapolated to its outermost cations along the straight line of the electrostatic potential at its middle's atoms, whose slope is the field. In a polar (001) fluorite that line is fitted with a tail from each face, which falls to 31% a plane, so its field is the one that the middle would have without the faces' distortions. r²SCAN+rVV10's edges are those of a crystal that repeats the film's middle, on a Γ-centred mesh and without spin–orbit coupling. Each other method's edges are those, moved by its difference from r²SCAN+rVV10 in the bulk. r²SCAN+rVV10, PBEsol, LDA and RPBE, whose gaps are too small, are each self-consistent in the whole stack, as is TASK, whose gap is wider. The values with HSE06's edges keep r²SCAN+rVV10's potential and Fermi level in the stack. Here HSE06 is also self-consistent in the whole stack, electrode included, on a coarser mesh of 2 irreducible k-points. Its difference from r²SCAN+rVV10 on that mesh is added to r²SCAN+rVV10's values on the usual one. A hybrid isn't reliable in metals, so neither HSE06 value is a reference for the other. As a second code, Quantum ESPRESSO 7.5 repeats PBEsol on the same structure and k-points, with PseudoDojo's norm-conserving pseudopotentials at 84 Ry.", "known_errors": "These ideal interfaces miss our marks against measured ones, which are rough, oxidised and full of defects. Our 52 barriers with HSE06's edges are a mean of 0.6 eV (28%) off, counting three that we couldn't calculate as wholly wrong, and their changes between electrodes 0.47 eV (94%), with 71% of signs right. In GaN the Fermi level always came out too near the valence band, by up to 1.2 eV. In our own tests, HSE06 in the whole stack differed from its edges alone by a mean of 0.15 eV, and by up to 0.7 (25%). An electrode twice as thick moved two stacks' barriers by up to 0.07 eV (3%), and Quantum ESPRESSO matched VASP's PBEsol barriers to a mean of 0.01 eV (under 1%). Faces of nearly the same energy can have very different barriers, and the search can miss a lower one. Between HfO₂, Hf₀.₅Zr₀.₅O₂ and ZrO₂ on one electrode, beyond the usual shift between those films, 30% of the barriers differed by over 0.25 eV (14% of their mean), and the worst by 2.5 eV, which can reverse the change on switching. So such a difference may come from the face that was found, and not from the film or electrode.", "numerical_checks": "The relaxation took 5 DFT points, and left a largest force of 0.025 eV/Å. A single point with spin ended with moments of up to 0.27 µB, on Ti, and an energy 0.115 eV a cell lower. A finer k-mesh moves PBEsol's barriers by up to 0.012 eV (0.4% of its gap), and the voltage across the film from 1.021 to 1.027 V (by 1%). Spin moves r²SCAN+rVV10's barriers by up to 0.130 eV (4.0% of its gap), and the voltage across the film from 1.186 to 1.089 V (by 8%).", "doubts": ["The electrode is strained by up to 6.8%."], "the_film's_bulk": {"lattice": "stress-free", "atoms_in_its_cell": 12, "that_cell's_r²SCAN+rVV10_edges_A": [5.636, 5.657, 4.96], "angles_deg": [90.0, 90.0, 119.9], "gaps_eV": {"r²SCAN+rVV10": 3.28, "PBEsol": 2.8, "LDA": 2.75, "RPBE": 2.94, "TASK": 3.93, "HSE06": 4.2}, "the_polar_phase's_r²SCAN+rVV10_polarisation_across_the_film_uC_per_cm2": 106.3, "its_PBEsol_optical_permittivity": 5.7}, "the_electrodes": {"crystal": "AlB₂-type TiB₂", "face": "Ti-ended TiB₂(0001)", "r²SCAN+rVV10_bulk_a_b_c_A": [3.023, 3.023, 3.215], "principal_strains_to_fit_the_film_percent": [-6.3, -6.8], "atomic_planes": 7, "atoms_in_its_first_plane": {"Ti": 4}}, "outcome_polarised_upwards": "It stays polar, with 107% of the bulk's polarisation across its middle.", "barriers_at_the_bottom_and_top_eV": {"HSE06's edges on r²SCAN+rVV10's line-up": {"for_electrons": [0.9, 2.09], "for_holes": [3.43, 2.25]}, "r²SCAN+rVV10": {"for_electrons": [0.57, 1.75], "for_holes": [2.86, 1.67]}, "PBEsol": {"for_electrons": [0.42, 1.44], "for_holes": [2.52, 1.5]}, "LDA": {"for_electrons": [0.4, 1.38], "for_holes": [2.49, 1.51]}, "RPBE": {"for_electrons": [0.49, 1.56], "for_holes": [2.59, 1.53]}, "TASK": {"for_electrons": [0.78, 2.14], "for_holes": [3.29, 1.93]}, "HSE06 in the whole stack": {"for_electrons": [0.9, 2.21], "for_holes": [3.44, 2.13]}, "PBEsol in Quantum ESPRESSO": {"for_electrons": [0.42, 1.45], "for_holes": [2.52, 1.49]}}, "upward_field_in_the_film_MV_per_cm": {"r²SCAN+rVV10": 6.8, "PBEsol": 5.8, "LDA": 5.6, "RPBE": 6.1, "TASK": 7.8, "HSE06 in the whole stack": 7.5, "PBEsol in Quantum ESPRESSO": 5.9}, "barriers_on_the_coarser_mesh_eV": {"r²SCAN+rVV10": {"for_electrons": [0.53, 1.71], "for_holes": [2.9, 1.72]}, "HSE06": {"for_electrons": [0.86, 2.17], "for_holes": [3.48, 2.17]}}, "notes_on_the_results": {"doubts": ["In this stack, spin moves r²SCAN+rVV10's barriers by up to 0.130 eV (4.0% of its gap), and the voltage across the film from 1.186 to 1.089 V (by 8%)."]}, "run_times": ["search for an interface's structure with the learned potential PET-MAD, 2 runs (64 atoms): 197 to 275 s each on 32 vCPUs (AMD EPYC, Intel Xeon).", "first relaxation of a capacitor with the learned potential PET-MAD, 6 runs (76 to 88 atoms): 9 to 17 s each on 8 vCPUs (AMD EPYC, Intel Xeon).", "PBEsol single points of a capacitor, and of a crystal that repeats its film's middle, in Quantum ESPRESSO (88 atoms): 976 s on 32 vCPUs (AMD EPYC)."]}